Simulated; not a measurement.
{"property": "nucleation of a metal on a surface: a small cluster, flat against heaped", "metal": "Mn", "atoms": 6, "substrate": "monolayer 1T-HfS₂", "series": ["Mn clusters on monolayer 1T-HfS₂, by the number of atoms", "Clusters of 6 atoms on monolayer 1T-HfS₂, by the metal", "Clusters of 6 Mn atoms, by the substrate"], "slab": "It's one free-standing layer. Its cell has 48 atoms.", "method": "Plane-wave PAW DFT, with a dipole correction, a 2×2 k-mesh and 0.03 eV of Gaussian smearing, from which the energies are extrapolated to none. r²SCAN+rVV10 (cutoff 510 eV) chose the structures. PBEsol (420 eV) and rev-vdW-DF2 (420 eV) relaxed those again wherever they give a value, with no wider search. Each of these has its own lattice constant. HSE06+D3(BJ) (420 eV) gives single points on r²SCAN+rVV10's structures. In the DFT code each final energy had a search for lower electronic states with collinear spins, which doesn't try every magnetic order. There is no spin–orbit, zero-point or thermal term, and no vibrations were calculated. The free atom is in each method's lowest state, which needn't be the real atom's.", "search": "The learned potentials PET-MAD-S v1.6.0 and PET-OMat-S v1.0.0 (with D3) and a third one relaxed 490 random, grown and altered starts, and any that split or came within 4.3 Å of its periodic image was dropped. r²SCAN+rVV10 at 450 eV on a 1×1 k-mesh shifted off Γ began to relax 22 of their low structures, and went on with 8, of which 3 had the full settings. A potential also chose some of the relaxations' steps, but every structure here ends on DFT's own forces (at most 0.06 eV/Å, or 0.08 in the other relaxed methods).", "definitions": "A cluster is heaped if an atom sits on top of others, or stands over 1.2 Å above one and clearly further from the slab, so an upright one counts. Any other is called flat, and can be tilted, puckered or even three-dimensional. Either may be a saddle. One under which a bond of the slab has parted counts apart, as reacted. Reactions, alloying and defects weren't searched for. But for their difference, the energies are of the lower of flat and heaped, and a positive binding is a gain.", "known_errors": "This method missed our own marks against measurements. In r²SCAN+rVV10, dimers' binding on metals had a median error of 47% (0.09 eV; always guessing the measured median gives 34%), too strong in 6 of 14, with the right sign in 10 of 11 changes over 0.1 eV. Lone atoms' binding, nearly all on metals, had a median error of 26% (0.53 eV; always guessing the measured median gives 15%), too strong in 21 of 26, with the right sign in 48 of 62 changes over 0.1 eV. Whether the flat cluster of six is the lower gave the observed wetting in 50 of 59 pairs, and wrongly said 'wets' in 9 and 'does not wet' in 0, while guessing that metals alone are wetted gets 50. No nitride, silica or passivated face was among these. A search of twice the effort from another seed, on 25 random pairs of this sort, ended over 0.1 eV lower for 8 of 129 structures and as much higher for 1 (by at most 1.2 eV, or 11% of that one's binding against free atoms). It found 6 forms that the first hadn't, and missed 3. With a denser mesh (and a metal one layer thicker) or a wider sheet, the binding per atom of 12 clusters of four against free atoms moved by at most 0.09 eV (2%). Heaped less flat moved by at most 0.11 eV (10% of its mean size), but for one case whose new search missed the lowest heap, by 2.0 eV.", "doubts": ["Some of these results are doubtful; see the notes after them."], "note": "Its flat form's atoms differ in height by 1.2 Å, so that form isn't a level layer.", "energies_eV": {"heaped less flat, for the whole cluster (positive if flat is lower)": {"r²SCAN+rVV10": -0.55, "PBEsol": -0.2, "rev-vdW-DF2": -0.4, "HSE06+D3(BJ)": -0.36}, "binding per atom, against lone adatoms": {"r²SCAN+rVV10": -0.1}, "binding of the last atom, against a lone adatom": {"r²SCAN+rVV10": 0.07}, "binding per atom, against free atoms": {"r²SCAN+rVV10": 2.3, "PBEsol": 3.12, "rev-vdW-DF2": 2.47, "HSE06+D3(BJ)": 1.9}, "binding against two clusters, of 4 and 2 atoms": {"r²SCAN+rVV10": 0.81, "PBEsol": 0.66, "rev-vdW-DF2": 0.86, "HSE06+D3(BJ)": 0.28}, "binding against two clusters, of 3 and 3 atoms": {"r²SCAN+rVV10": 0.98, "PBEsol": -0.1, "rev-vdW-DF2": 0.15}}, "agreement_on_the_sign": {"heaped less flat, for the whole cluster (positive if flat is lower)": "all 4 methods agree", "binding per atom, against lone adatoms": "all 4 methods agree"}, "structures_in_r²SCAN+rVV10": {"surface_cell_ang": [[14.53, 0.0], [7.27, 12.59]], "flat": {"shape": "three-dimensional", "raised_atoms": 0, "distances_between_neighbours_ang": [2.65, 2.65, 2.78, 2.78, 2.98, 2.99, 2.99], "each_atom's_nearest_in_the_slab_ang": ["S 2.58, S 2.77", "S 2.37, S 2.37, S 2.60", "S 2.59, S 2.78", "S 2.42, S 2.42, S 2.60", "S 2.25, S 2.25, S 2.34", "S 2.25, S 2.25, S 2.34"], "heights_over_the_clean_slab's_highest_atom_but_H_ang": [1.94, 1.21, 1.94, 1.34, 0.77, 0.77], "largest_move_of_a_slab_atom_but_H_ang": 0.37, "bader_charge_e": 3.5, "atoms'_Hirshfeld_moments_muB": [4.7, -4.1, 4.7, -4.4, -3.3, -3.3], "moment_of_the_cell_muB": -3.3, "work_function_eV": 4.08, "binding_within_the_cluster_lifted_off_and_frozen_eV": 5.05, "binding_of_that_frozen_cluster_to_the_slab_eV": 8.19, "distance_to_its_periodic_image_ang": 7.6, "atoms_from_its_middle_ang": ["Mn -1.28 0.99 0.61", "Mn 1.26 0.73 -0.12", "Mn 0.22 -1.60 0.62", "Mn -2.49 -1.44 0.01", "Mn 2.87 -2.33 -0.56", "Mn -0.58 3.65 -0.56"], "nearest_slab_atoms_ang": ["S 1.38 2.80 -1.26", "S 3.11 -0.21 -1.26", "S 1.06 -3.50 -1.22", "S -2.50 2.67 -1.22", "S -0.59 5.91 -1.14", "S 4.82 -3.47 -1.14", "S -4.17 -0.41 -1.39", "S -2.44 -3.41 -1.39", "S -0.66 -0.38 -1.49", "Hf 1.33 -1.44 -2.84", "Hf -0.58 1.87 -2.84", "Hf 3.02 -4.55 -2.65", "Hf -2.43 4.90 -2.65", "Hf 1.19 4.88 -2.75", "Hf 4.82 -1.41 -2.75", "Hf -2.48 -1.43 -3.13"]}, "heaped": {"shape": "three-dimensional", "raised_atoms": 1, "distances_between_neighbours_ang": [2.54, 2.61, 2.63, 2.63, 2.66, 2.66, 2.86, 2.86, 3.26], "each_atom's_nearest_in_the_slab_ang": ["S 2.37, S 2.37", "S 2.92", "S 2.26, S 2.34, S 2.36", "S 2.39, S 2.43", "S 2.37, S 2.47, S 2.60", "S 2.40, S 2.73"], "heights_over_the_clean_slab's_highest_atom_but_H_ang": [1.41, 2.85, 0.87, 1.52, 1.35, 1.73], "largest_move_of_a_slab_atom_but_H_ang": 0.24, "bader_charge_e": 2.97, "atoms'_Hirshfeld_moments_muB": [3.8, -4.7, -3.3, -4.3, 4.1, 4.5], "moment_of_the_cell_muB": 1.1, "work_function_eV": 4.1, "binding_within_the_cluster_lifted_off_and_frozen_eV": 6.64, "binding_of_that_frozen_cluster_to_the_slab_eV": 7.15, "distance_to_its_periodic_image_ang": 10.3, "atoms_from_its_middle_ang": ["Mn 1.79 -1.15 -0.21", "Mn -0.13 0.02 1.22", "Mn -0.53 -2.01 -0.75", "Mn 1.94 1.47 -0.10", "Mn -0.62 2.17 -0.27", "Mn -2.46 -0.49 0.11"], "nearest_slab_atoms_ang": ["S -2.37 -3.09 -1.50", "S -0.49 0.14 -1.67", "S 1.42 -3.13 -1.46", "S -2.27 3.19 -1.63", "S 3.27 0.09 -1.59", "S 1.34 3.21 -1.62", "S -4.07 0.07 -1.59", "Hf 1.31 -1.04 -3.07", "Hf -0.48 2.08 -3.28", "Hf -0.47 -4.07 -2.98", "Hf -2.20 -1.07 -3.14"]}}, "states_in_HSE06+D3(BJ)": {"flat": {"moment_of_the_cell_muB": -3.0, "work_function_eV": 3.83}, "heaped": {"moment_of_the_cell_muB": 1.0, "work_function_eV": 3.81}, "clean slab": {"band_edges_from_the_vacuum_on_a_3x3_mesh_through_Gamma_eV": [-7.02, -4.89]}, "D3's_part_of_heaped_less_flat_which_can_jump_with_coordination_eV": 0.3}, "lone_adatom": {"binding_against_the_free_atom_eV": {"r²SCAN+rVV10": 2.4, "HSE06+D3(BJ)": 1.95}, "in_r²SCAN+rVV10": {"each_atom's_nearest_in_the_slab_ang": ["S 2.27, S 2.27, S 2.32"], "heights_over_the_clean_slab's_highest_atom_but_H_ang": [0.8], "largest_move_of_a_slab_atom_but_H_ang": 0.11, "bader_charge_e": 0.98, "atoms'_Hirshfeld_moments_muB": [3.9], "moment_of_the_cell_muB": 3.0, "work_function_eV": 4.78}}, "free_atom's_unpaired_electrons": {"r²SCAN+rVV10": 5.0, "PBEsol": 5.0, "rev-vdW-DF2": 5.0, "HSE06+D3(BJ)": 5.0}, "clean_slab_in_r²SCAN+rVV10": {"band_edges_from_the_vacuum_on_a_3x3_mesh_through_Gamma_eV": [-6.71, -5.08]}, "other_runs": "Those of the lone adatom, the clean slab and the other references are in this pair's record of two atoms, and each smaller cluster's in its own.", "notes_on_the_results": {"doubts": ["The program questioned the state or energy of the lone adatom in HSE06+D3(BJ) (excitonic_instability), the flat cluster in HSE06+D3(BJ) (dispersion_reference_change) and the heaped cluster in HSE06+D3(BJ) (dispersion_reference_change)."]}, "run_times": ["relaxations with a learned potential, and not DFT, 5 runs (54 atoms): 1 to 22 s each on one shared H100.", "search for a cluster's structures on the learned potential PET-MAD-S v1.6.0 (54 atoms): 331 s on 8 vCPUs (AMD EPYC).", "search for a cluster's structures on the learned potential PET-OMat-S v1.0.0 (54 atoms): 205 s on 8 vCPUs (AMD EPYC).", "r²SCAN+rVV10 points of a first look at a cluster, in the DFT code, 9 runs (54 atoms): 14 to 21 s each on one H100.", "r²SCAN+rVV10 points of a first look at a cluster (first steps chosen on PET-MAD-S v1.6.0, corrected to them), in the DFT code, 7 runs (54 atoms): 23 to 41 s each on one H100.", "r²SCAN+rVV10 points of a first look at a cluster (first steps chosen on PET-OMat-S v1.0.0, corrected to them), in the DFT code, 6 runs (54 atoms): 20 to 23 s each on one H100.", "r²SCAN+rVV10 points that relax a cluster (first steps chosen on PET-OMat-S v1.0.0, corrected to them), in the DFT code, 4 runs (54 atoms): 20 to 30 s each on one H100.", "r²SCAN+rVV10 points that relax a cluster, in the DFT code, 4 runs (54 atoms): 16 to 32 s each on one H100.", "r²SCAN+rVV10 points that relax a cluster, with the search for lower states (first steps chosen on PET-OMat-S v1.0.0, corrected to them), in the DFT code, 2 runs (54 atoms): 48 to 51 s each on one H100.", "r²SCAN+rVV10 points that relax a cluster, with the search for lower states, in the DFT code (54 atoms): 82 s on one H100.", "PBEsol points that relax a cluster, with the search for lower states (first steps chosen on PET-OMat-S v1.0.0, corrected to them), in the DFT code (54 atoms): 86 s on one H100.", "rev-vdW-DF2 points that relax a cluster, with the search for lower states (first steps chosen on PET-OMat-S v1.0.0, corrected to them), in the DFT code (54 atoms): 57 s on one H100.", "HSE06+D3(BJ) single point of a cluster on its slab, with the search for lower states, in the DFT code, 2 runs (54 atoms): 102 to 139 s each on one H100.", "r²SCAN+rVV10 single points of a cluster lifted off its slab, with the search for lower states, in the DFT code, 2 runs (6 atoms): 26 to 27 s each on one H100.", "PBEsol points that relax a cluster, with the search for lower states, in the DFT code, 2 runs (54 atoms): 41 to 51 s each on one H100.", "rev-vdW-DF2 points that relax a cluster, with the search for lower states, in the DFT code (54 atoms): 41 s on one H100."]}